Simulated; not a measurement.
{"series": "Adsorption of the compounds MMe3 on Si(100)-(2×1), with one Cl on each dimer atom, beyond DFT", "what_changes": "the central atom M", "about": "These values are gathered from the members' own records, and the series may have further members that aren't given here. A pair of members is compared in the methods that have both. The methods disagree on it if two put it in opposite orders, each by more than any stated margin, and it's otherwise too close to tell if one is within that margin. Signs are counted likewise. A percentage is null where the mean size is within the margin. Agreement between methods doesn't show that they're right.", "quantities": [{"quantity": "adsorption energy, in eV", "methods_and_checks": ["Plane-wave PAW DFT, with one adsorbate in a periodic slab's cell. A learned potential proposed the poses, r²SCAN+rVV10 relaxed the best, and the other functionals took its lowest structure, which they relaxed again on metals and left as it was elsewhere, so another form may be lower in them. Each value is for the lowest structure found in which the adsorbate stays whole, counted from the clean slab and the free adsorbate, and is negative for binding. A member that reacted in every start, or in effect in its lowest structure, is missing. Reactions weren't searched for and no barrier was calculated, so a member with no remark on a lower product may be only metastable too. Members can also differ in their cell, as each one's coverage shows, and unlike surfaces in their slab's thickness and in how fully they're ended. The methods beyond DFT are single points on r²SCAN+rVV10's structures. The RPA takes the whole slab and PBEsol's orbitals, and rSE adds renormalised single excitations. A CCSD(T)-corrected value is RPA+rSE's on the slab, or failing that r²SCAN+rVV10's, plus CCSD(T)'s difference from it on a capped cluster."], "members": [{"member": "AlMe3", "note": "0.8 per nm²; no bond to the surface; counted from the monomer, though its vapour can be largely dimers; the search also met a lower product of a reaction, at -1.43 eV in r²SCAN+rVV10; in r²SCAN+rVV10 its class is unchecked against measurements; in CCSD(T) its class is unchecked against measurements", "CCSD(T)-corrected": -0.36, "RPA+rSE": -0.38, "RPA": -0.28, "r²SCAN+rVV10": -0.38, "rev-vdW-DF2": -0.34, "RPBE-D3": -0.31, "HSE06-D3": -0.43, "ωB97M-V": -0.42}, {"member": "GaMe3", "note": "0.8 per nm²; no bond to the surface; the search also met a lower product of a reaction, at -1.19 eV in r²SCAN+rVV10; in r²SCAN+rVV10 its class is unchecked against measurements; in CCSD(T) its class is unchecked against measurements", "CCSD(T)-corrected": -0.36, "RPA+rSE": -0.37, "RPA": -0.28, "r²SCAN+rVV10": -0.37, "rev-vdW-DF2": -0.32, "RPBE-D3": -0.31, "HSE06-D3": -0.41, "ωB97M-V": -0.4}, {"member": "InMe3", "note": "0.8 per nm²; no bond to the surface; the search also met a lower product of a reaction, at -1.43 eV in r²SCAN+rVV10; in r²SCAN+rVV10 its class is unchecked against measurements; in CCSD(T) its class is unchecked against measurements", "CCSD(T)-corrected": -0.4, "RPA+rSE": -0.41, "RPA": -0.32, "r²SCAN+rVV10": -0.42, "rev-vdW-DF2": -0.36, "RPBE-D3": -0.34, "HSE06-D3": -0.47, "ωB97M-V": -0.44}], "agreement": {"margin": 0.05, "all methods": {"on_each_member's_sign": {"agree": 3, "disagree": 0}, "on_each_pair's_order": {"agree": 0, "disagree": 0, "too_close_to_tell": 3}}, "RPA+rSE against CCSD(T)-corrected": {"on_each_member's_sign": {"agree": 3, "disagree": 0}, "on_each_pair's_order": {"agree": 0, "disagree": 0, "too_close_to_tell": 3}, "mean_difference": -0.0133, "mean_absolute_difference_as_percent_of_the_mean_size": 3.6, "mean_absolute_difference_in_changes_between_members_as_percent_of_their_mean_size": null}, "RPA against CCSD(T)-corrected": {"on_each_member's_sign": {"agree": 3, "disagree": 0}, "on_each_pair's_order": {"agree": 0, "disagree": 0, "too_close_to_tell": 3}, "mean_difference": 0.08, "mean_absolute_difference_as_percent_of_the_mean_size": 21.4, "mean_absolute_difference_in_changes_between_members_as_percent_of_their_mean_size": null}, "r²SCAN+rVV10 against CCSD(T)-corrected": {"on_each_member's_sign": {"agree": 3, "disagree": 0}, "on_each_pair's_order": {"agree": 0, "disagree": 0, "too_close_to_tell": 3}, "mean_difference": -0.0167, "mean_absolute_difference_as_percent_of_the_mean_size": 4.5, "mean_absolute_difference_in_changes_between_members_as_percent_of_their_mean_size": null}, "rev-vdW-DF2 against CCSD(T)-corrected": {"on_each_member's_sign": {"agree": 3, "disagree": 0}, "on_each_pair's_order": {"agree": 0, "disagree": 0, "too_close_to_tell": 3}, "mean_difference": 0.0333, "mean_absolute_difference_as_percent_of_the_mean_size": 8.9, "mean_absolute_difference_in_changes_between_members_as_percent_of_their_mean_size": null}, "RPBE-D3 against CCSD(T)-corrected": {"on_each_member's_sign": {"agree": 3, "disagree": 0}, "on_each_pair's_order": {"agree": 0, "disagree": 0, "too_close_to_tell": 3}, "mean_difference": 0.0533, "mean_absolute_difference_as_percent_of_the_mean_size": 14.3, "mean_absolute_difference_in_changes_between_members_as_percent_of_their_mean_size": null}, "HSE06-D3 against CCSD(T)-corrected": {"on_each_member's_sign": {"agree": 3, "disagree": 0}, "on_each_pair's_order": {"agree": 0, "disagree": 0, "too_close_to_tell": 3}, "mean_difference": -0.0633, "mean_absolute_difference_as_percent_of_the_mean_size": 17.0, "mean_absolute_difference_in_changes_between_members_as_percent_of_their_mean_size": null}, "ωB97M-V against CCSD(T)-corrected": {"on_each_member's_sign": {"agree": 3, "disagree": 0}, "on_each_pair's_order": {"agree": 0, "disagree": 0, "too_close_to_tell": 3}, "mean_difference": -0.0467, "mean_absolute_difference_as_percent_of_the_mean_size": 12.5, "mean_absolute_difference_in_changes_between_members_as_percent_of_their_mean_size": null}}}]}